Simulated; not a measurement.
{"property": "nucleation of a metal on a surface: a small cluster, flat against heaped", "metal": "Ru", "atoms": 4, "substrate": "fluorinated α-Al₂O₃(0001), with 15.3 bridging F per nm²", "series": ["Ru clusters on fluorinated α-Al₂O₃(0001), with 15.3 bridging F per nm², by the number of atoms", "Clusters of 4 atoms on fluorinated α-Al₂O₃(0001), with 15.3 bridging F per nm², by the metal", "Clusters of 4 Ru atoms, by the substrate"], "slab": "The slab was cut from the bulk crystal, with 4 Al–O₃–Al layers, of which the lowest is held. Each outer Al and its three O were replaced by three F. Its back has the same ending, which is held too. Its cell has 126 atoms.", "method": "Plane-wave PAW DFT, with a dipole correction, a 2×2 k-mesh and 0.03 eV of Gaussian smearing, from which the energies are extrapolated to none. r²SCAN+rVV10 (cutoff 570 eV) chose the structures. PBEsol (510 eV) and rev-vdW-DF2 (510 eV) relaxed those again wherever they give a value, with no wider search. All are on r²SCAN+rVV10's lattice. HSE06+D3(BJ) (510 eV) gives single points on r²SCAN+rVV10's structures. In the DFT code each final energy had a search for lower electronic states with collinear spins, which doesn't try every magnetic order. There is no spin–orbit, zero-point or thermal term, and no vibrations were calculated. The free atom is in each method's lowest state, which needn't be the real atom's.", "search": "The learned potentials PET-MAD-S v1.6.0 and PET-OMat-S v1.0.0 (with D3) and a third one relaxed 490 random, grown and altered starts, and any that split or came within 4.3 Å of its periodic image was dropped. r²SCAN+rVV10 at 450 eV on a 1×1 k-mesh shifted off Γ began to relax 17 of their low structures, and went on with 8, of which 4 had the full settings. A potential also chose some of the relaxations' steps, but every structure here ends on DFT's own forces (at most 0.06 eV/Å, or 0.08 in the other relaxed methods).", "definitions": "A cluster is heaped if an atom sits on top of others, or stands over 1.2 Å above one and clearly further from the slab, so an upright one counts. Any other is called flat, and can be tilted, puckered or even three-dimensional. Either may be a saddle. One under which a bond of the slab has parted counts apart, as reacted. Reactions, alloying and defects weren't searched for. But for their difference, the energies are of the lower of flat and heaped, and a positive binding is a gain.", "known_errors": "This method missed our own marks against measurements. In r²SCAN+rVV10, dimers' binding on metals had a median error of 47% (0.09 eV; always guessing the measured median gives 34%), too strong in 6 of 14, with the right sign in 10 of 11 changes over 0.1 eV. Lone atoms' binding, nearly all on metals, had a median error of 26% (0.53 eV; always guessing the measured median gives 15%), too strong in 21 of 26, with the right sign in 48 of 62 changes over 0.1 eV. Whether the flat cluster of six is the lower gave the observed wetting in 50 of 59 pairs, and wrongly said 'wets' in 9 and 'does not wet' in 0, while guessing that metals alone are wetted gets 50. No nitride, silica or passivated face was among these. A search of twice the effort from another seed, on 25 random pairs of this sort, ended over 0.1 eV lower for 8 of 129 structures and as much higher for 1 (by at most 1.2 eV, or 11% of that one's binding against free atoms). It found 6 forms that the first hadn't, and missed 3. With a denser mesh (and a metal one layer thicker) or a wider sheet, the binding per atom of 12 clusters of four against free atoms moved by at most 0.09 eV (2%). Heaped less flat moved by at most 0.11 eV (10% of its mean size), but for one case whose new search missed the lowest heap, by 2.0 eV.", "energies_eV": {"heaped less flat, for the whole cluster (positive if flat is lower)": {"r²SCAN+rVV10": -0.15, "PBEsol": -0.1, "rev-vdW-DF2": -0.05, "HSE06+D3(BJ)": 0.06}, "binding per atom, against lone adatoms": {"r²SCAN+rVV10": 2.56, "PBEsol": 3.64, "rev-vdW-DF2": 3.21, "HSE06+D3(BJ)": 1.86}, "binding of the last atom, against a lone adatom": {"r²SCAN+rVV10": 3.69, "PBEsol": 5.55, "rev-vdW-DF2": 4.93}, "energy per atom over the bulk metal": {"r²SCAN+rVV10": 3.94, "PBEsol": 4.11, "rev-vdW-DF2": 3.83}, "binding per atom, against free atoms": {"r²SCAN+rVV10": 2.73, "PBEsol": 3.66, "rev-vdW-DF2": 3.33, "HSE06+D3(BJ)": 2.16}, "binding against two clusters, of 2 and 2 atoms": {"r²SCAN+rVV10": 4.64, "PBEsol": 5.6, "rev-vdW-DF2": 4.97, "HSE06+D3(BJ)": 3.78}}, "agreement_on_the_sign": {"heaped less flat, for the whole cluster (positive if flat is lower)": "the methods disagree", "binding per atom, against lone adatoms": "all 4 methods agree"}, "changes_of_form": ["The methods' values for the flat cluster are of unlike magnetic states, whose atoms' moments sum to 0.0 μB in r²SCAN+rVV10, 0.0 μB in PBEsol, 0.0 μB in rev-vdW-DF2 and 7.9 μB in HSE06+D3(BJ)."], "structures_in_r²SCAN+rVV10": {"surface_cell_ang": [[12.58, 0.0], [-6.29, 10.89]], "flat": {"shape": "planar", "raised_atoms": 0, "distances_between_neighbours_ang": [2.2, 2.2, 2.27, 2.27, 3.15, 3.18], "each_atom's_nearest_in_the_slab_ang": ["F 3.63", "F 3.50", "F 3.67", "F 3.38"], "heights_over_the_clean_slab's_highest_atom_but_H_ang": [3.22, 3.3, 3.31, 3.24], "largest_move_of_a_slab_atom_but_H_ang": 0.04, "bader_charge_e": 0.1, "atoms'_Hirshfeld_moments_muB": [1.6, -1.1, -1.6, 1.1], "moment_of_the_cell_muB": 0.0, "highest_filled_and_lowest_empty_level_on_the_mesh_from_the_vacuum_eV": [-4.15, -3.22], "binding_within_the_cluster_lifted_off_and_frozen_eV": 10.35, "binding_of_that_frozen_cluster_to_the_slab_eV": 0.43, "distance_to_its_periodic_image_ang": 9.5, "atoms_from_its_middle_ang": ["Ru -1.48 0.57 -0.05", "Ru -0.52 -1.49 0.03", "Ru 1.48 -0.57 0.05", "Ru 0.52 1.48 -0.03"], "nearest_slab_atoms_ang": ["F 0.51 2.42 -3.27", "F -1.10 -2.50 -3.27", "F -0.07 -0.22 -3.29", "F -2.00 2.19 -3.26", "F 2.50 0.62 -3.27", "F 1.40 -2.26 -3.27", "F -3.10 -0.71 -3.26"]}, "heaped": {"shape": "planar", "raised_atoms": 2, "distances_between_neighbours_ang": [2.2, 2.2, 2.27, 2.27, 3.15, 3.18], "each_atom's_nearest_in_the_slab_ang": ["F 2.57", "F 4.76", "F 2.59", "F 4.76"], "heights_over_the_clean_slab's_highest_atom_but_H_ang": [2.51, 4.73, 2.55, 4.69], "largest_move_of_a_slab_atom_but_H_ang": 0.03, "bader_charge_e": 0.07, "atoms'_Hirshfeld_moments_muB": [-1.5, 1.6, 1.0, -1.2], "moment_of_the_cell_muB": 0.0, "highest_filled_and_lowest_empty_level_on_the_mesh_from_the_vacuum_eV": [-3.87, -2.92], "binding_within_the_cluster_lifted_off_and_frozen_eV": 10.36, "binding_of_that_frozen_cluster_to_the_slab_eV": 0.58, "distance_to_its_periodic_image_ang": 10.3, "atoms_from_its_middle_ang": ["Ru 0.39 1.07 -1.11", "Ru -0.39 -1.07 1.11", "Ru -0.67 -0.94 -1.07", "Ru 0.66 0.95 1.07"], "nearest_slab_atoms_ang": ["F 0.11 1.55 -3.62", "F -1.01 -1.36 -3.60"]}}, "states_in_HSE06+D3(BJ)": {"flat": {"moment_of_the_cell_muB": 8.0, "highest_filled_and_lowest_empty_level_on_the_mesh_from_the_vacuum_eV": [-4.06, -3.11]}, "heaped": {"moment_of_the_cell_muB": 0.0, "highest_filled_and_lowest_empty_level_on_the_mesh_from_the_vacuum_eV": [-4.11, -2.54]}, "clean slab": {"band_edges_from_the_vacuum_on_a_3x3_mesh_through_Gamma_eV": [-10.19, -1.5]}, "D3's_part_of_heaped_less_flat_which_can_jump_with_coordination_eV": 0.07}, "lone_adatom": {"binding_against_the_free_atom_eV": {"r²SCAN+rVV10": 0.17, "PBEsol": 0.02, "rev-vdW-DF2": 0.13, "HSE06+D3(BJ)": 0.31}, "in_r²SCAN+rVV10": {"each_atom's_nearest_in_the_slab_ang": ["F 3.20"], "heights_over_the_clean_slab's_highest_atom_but_H_ang": [2.69], "largest_move_of_a_slab_atom_but_H_ang": 0.0, "bader_charge_e": 0.06, "atoms'_Hirshfeld_moments_muB": [3.9], "moment_of_the_cell_muB": 4.0, "highest_filled_and_lowest_empty_level_on_the_mesh_from_the_vacuum_eV": [-4.31, -2.7]}}, "free_atom's_unpaired_electrons": {"r²SCAN+rVV10": 4.0, "PBEsol": 4.0, "rev-vdW-DF2": 4.0, "HSE06+D3(BJ)": 4.0}, "bulk_metal_cohesive_energy_eV": {"r²SCAN+rVV10": 6.67, "PBEsol": 7.77, "rev-vdW-DF2": 7.16}, "clean_slab_in_r²SCAN+rVV10": {"band_edges_from_the_vacuum_on_a_3x3_mesh_through_Gamma_eV": [-9.32, -1.61]}, "other_runs": "Those of the lone adatom, the clean slab and the other references are in this pair's record of two atoms, and each smaller cluster's in its own.", "run_times": ["relaxations with a learned potential, and not DFT, 5 runs (130 atoms): 1 to 30 s each on one shared H100.", "search for a cluster's structures on the learned potential PET-MAD-S v1.6.0 (130 atoms): 711 s on 8 vCPUs (Intel Xeon).", "search for a cluster's structures on the learned potential PET-OMat-S v1.0.0 (130 atoms): 1,165 s on 8 vCPUs (AMD EPYC).", "r²SCAN+rVV10 points of a first look at a cluster, in the DFT code, 5 runs (130 atoms): 607 to 1,013 s each on 8 vCPUs (AMD EPYC 9755, Intel Xeon).", "r²SCAN+rVV10 points of a first look at a cluster (first steps chosen on PET-MAD-S v1.6.0, corrected to them), in the DFT code, 6 runs (130 atoms): 453 to 1,261 s each on 8 vCPUs (AMD EPYC 9755, Intel Xeon).", "r²SCAN+rVV10 points of a first look at a cluster (first steps chosen on PET-OMat-S v1.0.0, corrected to them), in the DFT code, 6 runs (130 atoms): 550 to 1,121 s each on 8 vCPUs (AMD EPYC 9755, Intel Xeon).", "r²SCAN+rVV10 points that relax a cluster (first steps chosen on PET-OMat-S v1.0.0, corrected to them), in the DFT code, 3 runs (130 atoms): 174 to 564 s each on 8 vCPUs (AMD EPYC 9755).", "r²SCAN+rVV10 points that relax a cluster, in the DFT code (130 atoms): 387 s on 8 vCPUs (AMD EPYC 9755).", "r²SCAN+rVV10 points that relax a cluster (first steps chosen on PET-MAD-S v1.6.0, corrected to them), in the DFT code, 4 runs (130 atoms): 521 to 747 s each on 8 vCPUs (AMD EPYC 9755).", "r²SCAN+rVV10 points that relax a cluster, with the search for lower states (first steps chosen on PET-OMat-S v1.0.0, corrected to them), in the DFT code (130 atoms): 2,177 s on 16 vCPUs (Intel Xeon).", "r²SCAN+rVV10 points that relax a cluster, with the search for lower states, in the DFT code, 2 runs (130 atoms): 2,577 to 3,467 s each on 16 vCPUs (Intel Xeon, Intel Xeon Platinum 8488C).", "r²SCAN+rVV10 points that relax a cluster, with the search for lower states (first steps chosen on PET-MAD-S v1.6.0, corrected to them), in the DFT code, 2 runs (130 atoms): 1,343 to 3,931 s each on 16 vCPUs (AMD EPYC, Intel Xeon).", "PBEsol points that relax a cluster, with the search for lower states, in the DFT code (130 atoms): 596 s on 16 vCPUs (Intel Xeon).", "rev-vdW-DF2 points that relax a cluster, with the search for lower states, in the DFT code (130 atoms): 616 s on 16 vCPUs (AMD EPYC).", "HSE06+D3(BJ) single point of a cluster on its slab, with the search for lower states, in the DFT code, 2 runs (130 atoms): 304 to 319 s each on one H100.", "r²SCAN+rVV10 single points of a cluster lifted off its slab, with the search for lower states, in the DFT code, 2 runs (4 atoms): 417 to 621 s each on 8 vCPUs (AMD EPYC 9755).", "PBEsol points that relax a cluster, with the search for lower states (first steps chosen on PET-MAD-S v1.6.0, corrected to them), in the DFT code (130 atoms): 848 s on 16 vCPUs (AMD EPYC).", "rev-vdW-DF2 points that relax a cluster, with the search for lower states (first steps chosen on PET-MAD-S v1.6.0, corrected to them), in the DFT code (130 atoms): 817 s on 16 vCPUs (AMD EPYC)."]}